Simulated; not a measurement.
{"reaction": "HfCl4 + SiHCl3 → Hf(SiCl3)Cl3 + HCl", "what": "Silylation in the gas: the SiCl3 of SiHCl3 takes the place of Cl on Hf, and that leaves with its H.", "about": "One reaction of two uncharged molecules in the gas. The first is a precursor for atomic layer or chemical vapour deposition, a fragment of one or the product of its earlier exchanges, and the other a co-reactant, etchant, by-product or radical that it may meet. Such reactions run where doses overlap, and are only analogues of those on a surface. The reaction was listed by rule, so the same pair may react faster in another way, and its molecules may never have been made. Each is taken as a monomer, though some, such as BH3 and many of Al's, dimerise. Formulas show which atoms are joined, and no multiple bonds.", "method": {"program": "PySCF 2.15.1, in Gaussian basis sets with density fitting. Elements beyond Kr have scalar-relativistic core potentials, and lighter ones no relativity.", "search": "The learned potential OrbMol-v2 searched each molecule's shapes, conformers and spins. It sought the path from random guesses with the bonds half made, and by drawing the free molecules together, and followed each saddle down on both sides. Isomers of one complex are taken to interconvert freely.", "structures": "The lowest few forms of each molecule and the lowest path's saddles were relaxed in ωB97X-D3(BJ), in def2-TZVP with def2-SVP on C and H. So were that path's intermediates, and the reactants' complex and the deepest one where the potential binds them by over 34 kJ/mol, in one whole spin. That functional also gave the harmonic vibrations (by finite differences), the dipoles, the Mayer bond orders and the Hirshfeld charges, whose free atoms are spherical, spin-restricted Hartree–Fock ones.", "energies": "Single points on those structures in def2-TZVPD, with no counterpoise correction. ωB97M-V is the main method, and each molecule has the spin that is lowest in it. Open shells are unrestricted, and so is a singlet saddle, pair's complex or molecule with a partly filled d shell, where ωB97X-D3(BJ) finds that lower. Those states were tested for stability only in that functional, from which the others start. The d⁰ molecules of Cr, Ru and Os were tested too, unless a doubt says otherwise, but are taken as open shells only where all four functionals prefer that by 8 kJ/mol or more, since exact exchange favours it. Other singlet molecules are restricted and untested. r²SCAN has no exact exchange, and usually puts barriers too low. Spin–orbit coupling is left out, but for the levels of free O, OH and halogen atoms, which are from separate first-order PBE0 runs in our DFT code.", "CCSD(T)": "On restricted Hartree–Fock orbitals with a frozen core, in def2-TZVPP, plus MP2's change on going to def2-QZVPP. It isn't extrapolated to a complete basis. Transition metals' outer s and p shells, and the d shells of Ga to Br and In to I, are correlated in these valence bases with no counterpoise correction, which overbinds their saddles and complexes (by up to 26 kJ/mol, or 39%, in a few tests in MP2).", "thermal_terms": "Ideal gases at 1 bar, of rigid rotors with unscaled harmonic vibrations, each in one conformer. The entropy of modes under about 100 cm⁻¹ is damped by Grimme's formula. All the methods share these terms.", "rates": "Transition-state theory from the free reactants over each saddle, with Eckart's tunnelling. That is in series with their meeting, as hard spheres 5 Å across, and with the products' parting, by detailed balance with such a meeting (or for a single product, with its falling apart at kT/h). They're forward rates, in the limit of high pressure, with any complex in a steady state. An error of 10 kJ/mol changes one eightfold at 300 °C. The shared entropies' error can be tenfold too, and isn't in the spread."}, "known_errors": ["Against measurements on small molecules, ωB97M-V missed three of our five marks. Its reaction enthalpies are off by 7 kJ/mol on average (8%) in 27 cases with no transition metal, which passed, and by 20 (24%) in 14 with one, which missed. Its 16 rates of abstraction are off threefold on average, which passed. Its 12 other rates are off twentyfold, and their changes between like cases by 106%, which missed. The worst are its only two of transition metals: Ti(NMe2)4 with NH3 is ten million times too slow, for no known reason, and Fe(CO)4 with H2, which changes spin, 20,000 times too fast. Its 20 activation energies are off by 7 kJ/mol (42%), which missed. In that order CCSD(T), which lacks that Ti case, is off by 6%, 16%, elevenfold, eightfold and 21%. Four more cases have no calculated rate. Nearly all the rates are of silanes and germanes, and none is of Mo, W, Ru, Rh or Ir, nor of an exchange between centres, a silylation, an addition to an oxo or a transfer of O.", "In 47 random cases with a rate, most of them small, a separate search from other random starts gave one over ten times higher in 1 (2%), by 300,000 times, and over ten times lower in 2.", "DFT refines only the potential's lowest saddle for a stage, unless that fails. "], "molecules": {"HfCl4": {"spin": "singlet", "reacting_bonds": ["Hf–Cl 2.31 Å, order 1.17"], "charges_e": ["Hf +0.66"], "dipole_D": 0.0, "symmetry_number": 12}, "SiHCl3": {"spin": "singlet", "reacting_bonds": ["H–Si 1.47 Å, order 0.94"], "dipole_D": 0.83, "symmetry_number": 3}, "Hf(SiCl3)Cl3": {"spin": "singlet", "reacting_bonds": ["Hf–Si 2.65 Å, order 0.76"], "charges_e": ["Hf +0.53"], "dipole_D": 1.22, "symmetry_number": 1}, "HCl": {"spin": "singlet", "reacting_bonds": ["H–Cl 1.28 Å, order 0.99"], "dipole_D": 1.26, "symmetry_number": 1}}, "reaction_enthalpy_at_298_K_kJ_mol": {"ωB97M-V": 193.3, "PW6B95-D3(BJ)": 185.3, "PBE0-D3(BJ)": 184.3, "r²SCAN-D4": 196.8, "CCSD(T)": 195.6, "range": "12.5 kJ/mol, 7% of their mean size", "signs": "agree"}, "of_which_zero_point_kJ_mol": -7.3, "reaction_entropy_at_298_K_J_mol_K": -2.3, "ωB97M-V_reaction_free_energy_at_1_bar_kJ_mol": {"100 °C": 195.0, "200 °C": 196.3, "300 °C": 197.6, "400 °C": 198.9}, "paths": [{"whole_spin": "singlet", "tries": 192, "path": "The lowest found. A lower one may exist.", "stages": [{"saddle_between": "the reactants' complex and the products' complex, by descents in DFT", "imaginary_mode_cm-1": "431i", "enthalpy_over_the_free_reactants_at_298_K_kJ_mol": {"ωB97M-V": 198.5, "PW6B95-D3(BJ)": 183.4, "PBE0-D3(BJ)": 177.9, "r²SCAN-D4": 184.1, "CCSD(T)": 201.5, "range": "23.6 kJ/mol, 12% of their mean size", "signs": "agree"}, "of_which_zero_point_kJ_mol": -5.8, "entropy_at_298_K_J_mol_K": -159.0, "parting": ["Hf–Cl 2.64 Å, order 0.48", "H–Si 1.98 Å, order 0.24"], "forming": ["Hf–Si 2.81 Å, order 0.48", "H–Cl 1.43 Å, order 0.59"], "other_bonds_between_the_two": ["Hf–Cl 2.73 Å, order 0.36"], "charge_on_the_first_reactants_atoms_e": -0.07, "structure_Å": "Hf 0.00 0.00 0.00; Cl -0.17 1.34 -1.89; Cl 1.16 1.15 1.66; Cl 1.48 -1.58 -0.85; Cl -2.32 1.00 0.74; Cl -3.73 -2.40 0.70; Si -1.82 -2.14 0.03; H -2.26 -0.21 -0.01; Cl -0.65 -1.94 1.82; Cl -1.29 -3.86 -0.89"}], "lowest_complexes_found": [{"what": "the products' complex", "enthalpy_over_the_free_reactants_at_298_K_kJ_mol": {"ωB97M-V": 160.7, "PW6B95-D3(BJ)": 153.0, "PBE0-D3(BJ)": 153.1, "r²SCAN-D4": 167.1, "range": "14.1 kJ/mol, 9% of their mean size", "signs": "agree"}, "entropy_at_298_K_J_mol_K": -140.8, "parting": ["Hf–Cl 2.80 Å, order 0.32", "H–Si 2.84 Å, order 0.00"], "forming": ["Hf–Si 2.68 Å, order 0.70", "H–Cl 1.30 Å, order 0.89"], "other_bonds_between_the_two": ["Hf–Cl 2.72 Å, order 0.39"], "charge_on_the_first_reactants_atoms_e": -0.05}]}], "rates": {"°C": [100, 200, 300, 400], "log10_rate_constant_cm3_per_molecule_and_s": {"ωB97M-V": [-42.6, -36.6, -32.7, -29.9], "PW6B95-D3(BJ)": [-40.5, -35.0, -31.3, -28.8], "PBE0-D3(BJ)": [-39.7, -34.4, -30.8, -28.3], "r²SCAN-D4": [-40.6, -35.1, -31.4, -28.8], "CCSD(T)": [-43.0, -36.9, -33.0, -30.2], "range": [3.3, 2.5, 2.2, 1.9]}, "ωB97M-V_log10_chance_per_collision": [-32.9, -27.0, -23.1, -20.4], "ωB97M-V_limited_at_300_°C_by": "a saddle", "ωB97M-V_tunnelling_factor_at_the_highest_saddle": [1.1, 1.1, 1.0, 1.0]}, "notes_on_the_results": {"doubts": ["In the product an atom bridges the metal and a Si (Si–Cl 2.19 Å, order 0.85), which its formula doesn't show."]}, "run_times": ["search over shapes, conformers and spins, with the learned potential OrbMol-v2, 4 runs (2 to 8 atoms): 10 to 17 s each on 4 vCPUs (AMD EPYC, Intel Xeon).", "ωB97X-D3(BJ) relaxations and vibrations, and single points in four functionals, in PySCF, 2 runs (5 atoms): 83 to 181 s each on 8 vCPUs (AMD EPYC, Intel Xeon).", "ωB97X-D3(BJ) relaxations and vibrations, and single points in four functionals, in PySCF (8 atoms): 594 s on 16 vCPUs (AMD EPYC).", "ωB97X-D3(BJ) relaxations and vibrations, and single points in four functionals, in PySCF (2 atoms): 8 s on 4 vCPUs (AMD EPYC).", "search for a reaction's path, with the learned potential OrbMol-v2, 2 runs (10 atoms): 159 to 374 s each on 16 vCPUs (AMD EPYC, Intel Xeon).", "ωB97X-D3(BJ) saddle search and vibrations, and single points in four functionals, in PySCF (10 atoms): 2,355 s on 16 vCPUs (AMD EPYC).", "ωB97X-D3(BJ) relaxation of a complex, its vibrations, and single points in four functionals, in PySCF (10 atoms): 1,077 s on 16 vCPUs (AMD EPYC).", "CCSD(T) in a triple-zeta basis, and MP2 in that and a quadruple-zeta one, in PySCF (10 atoms): 3,994 s on 32 vCPUs (AMD EPYC).", "CCSD(T) in a triple-zeta basis, and MP2 in that and a quadruple-zeta one, in PySCF (5 atoms): 256 s on 8 vCPUs (AMD EPYC).", "CCSD(T) in a triple-zeta basis, and MP2 in that and a quadruple-zeta one, in PySCF, 2 runs (2 to 5 atoms): 4 to 143 s each on 4 vCPUs (AMD EPYC).", "CCSD(T) in a triple-zeta basis, and MP2 in that and a quadruple-zeta one, in PySCF (8 atoms): 1,392 s on 16 vCPUs (AMD EPYC)."]}